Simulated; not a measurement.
{"series": "2 N replaced by 3 O, on a rearranged form of bare β-Si₃N₄(0001)", "what_changes": "the coverage", "about": "These values are gathered from the members' own records, and the series may have further members that aren't given here. A pair of members is compared in the methods that have both. The methods disagree on it if two put it in opposite orders, each by more than any stated margin, and it's otherwise too close to tell if one is within that margin. Signs are counted likewise. A percentage is null where the mean size is within the margin. Agreement between methods doesn't show that they're right.", "quantities": [{"quantity": "the mean energy of 2 N(surface) + 3 H₂O(g) → 3 O(surface) + 2 NH₃(g), in eV"}, {"quantity": "the rise of the vacuum level over the slab's inside, in eV", "methods_and_checks": ["r²SCAN+rVV10, on the lowest structures that a search on learned potentials and DFT's relaxations found. A mean or a change counts from the starting surface. RPBE, rev-vdW-DF2 and HSE06 are single points on the r²SCAN+rVV10 structures and lattice, and of those only rev-vdW-DF2 has dispersion. The cell keeps the untreated lattice, so a modified layer can be strained. Energies have no zero-point, thermal or spin–orbit terms, and none is a barrier. These values haven't been checked against measurements. The starting surface is a rearranged form, which a search with nothing added found below the surface as it was first made. A rebuilt layer's shift of levels depends on the structure that its search ended in, which all the methods share. In 76 such layers a second search moved it by a mean 22% (0.24 eV) in r²SCAN+rVV10, and by up to 2 eV, with a change of sign. It moved 78 plain overlayers' shifts by a mean 4%, and seven of those by 0.05 to 0.5 eV."], "members": [{"member": "0.7 per nm², or 1/3 for each (1×1) cell of the unreconstructed face", "RPBE": 0.53, "rev-vdW-DF2": 0.52, "HSE06": 0.58}, {"member": "1.3 per nm², or 2/3 for each (1×1) cell of the unreconstructed face", "r²SCAN+rVV10": 0.26, "RPBE": 0.25, "rev-vdW-DF2": 0.25, "HSE06": 0.28}, {"member": "2.0 per nm², or 1 for each (1×1) cell of the unreconstructed face", "note": "Its own record lists a doubt.", "r²SCAN+rVV10": 0.36, "RPBE": 0.34, "rev-vdW-DF2": 0.34, "HSE06": 0.39}, {"member": "2.7 per nm², or 4/3 for each (1×1) cell of the unreconstructed face", "r²SCAN+rVV10": 0.22, "RPBE": 0.21, "rev-vdW-DF2": 0.21, "HSE06": 0.26}, {"member": "4.0 per nm², or 2 for each (1×1) cell of the unreconstructed face", "r²SCAN+rVV10": 0.53, "RPBE": 0.5, "rev-vdW-DF2": 0.5, "HSE06": 0.59}, {"member": "5.3 per nm², or 8/3 for each (1×1) cell of the unreconstructed face", "note": "Its own record lists a doubt.", "r²SCAN+rVV10": 0.3, "RPBE": 0.28, "rev-vdW-DF2": 0.29, "HSE06": 0.36}]}]}